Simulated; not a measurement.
{"formula": "RuAsPo", "space_group": "P2_1/c", "property": "Bader charges", "method": {"name": "r²SCAN, with Bader's analysis of the density", "program": "our DFT code", "known_error": "In our tests on over 100 crystals, our DFT code's and VASP's mean charges of an element differed by 0.01 e in the median, and by about 0.3 e at most, in perchlorates, where our DFT code's match a calculation with all the electrons."}, "notes": ["A Bader charge is not an oxidation state: in a salt it's usually smaller, and in an alloy it also counts how the atoms share the space.", "Our own script averages the atoms' charges, and gives any maximum of the density on a bond between two like atoms of a non-metal or metalloid to those atoms.", "The values leave out spin–orbit coupling.", "The remaining notes are on the crystal's structure and ground state.", "Nearly all the compounds of Po from which the hull is built are copies of like elements' compounds, so a missing competing phase is likelier than usual."], "caution": "The crystal's structure or ground state is in some doubt; see the notes after the results.", "structure": {"cell": {"a": 6.558, "b": 6.448, "c": 6.565, "beta": 113.48}, "sites": [["Ru", "4e", 0.2063, 0.0157, 0.2029], ["As", "4e", 0.1403, 0.1473, 0.8352], ["Po", "4e", 0.3447, 0.6253, 0.1376]], "relaxed_in": "r²SCAN", "starting_structure": "a guess, made by putting other elements into another crystal's structure, with its cell estimated from like compounds, by learned potentials and a fit to DFT's volumes"}, "values": {"mean_charges_e": {"Ru": -0.07, "As": -0.09, "Po": 0.16}, "mean_basin_volumes_Å3": {"Ru": 17.2, "As": 19.5, "Po": 26.9}}, "ground_state": {"method": "r²SCAN", "program": "our DFT code", "energy_above_hull_meV_per_atom": 0, "magnetic_order": "none"}, "notes_on_the_results": {"notes": ["The remaining notes are on the crystal's structure and ground state.", "Spin–orbit coupling narrows the gap in r²SCAN little, if at all. In our tests on such compounds of Pb, Bi or Po, that gap was typically 20 to 30% narrower than HSE06's, which may itself be too wide."]}, "run_times": {"this_property": ["Our DFT code, r²SCAN single point with Bader charges (12 atoms, 144 k-points): 92 s on 4 vCPUs (Intel Xeon)."]}}